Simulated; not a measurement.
{"material": "amorphous Ge₂₂Ga₁₃Si₉Se₅₆", "family": "chalcogenide glasses", "design": {"Ge": 22, "As": 0, "Sb": 0, "Si": 9, "Ga": 13, "chalcogens": {"Se": 100}}, "nominal_atomic_percent": {"Ge": 22, "Ga": 13, "Si": 9, "Se": 56.0}, "method": "One small cell of this glass, which a learned potential quenched from the melt. r²SCAN-D3 in the DFT code relaxed the atoms without spin, in a cell whose volume the potential had set, and HSE06 was run on the result. A gap lies between a cell's highest filled and lowest empty levels at Γ. The gap without tail states leaves about four orbitals per hundred atoms out of each band. The formation energy is from the elements' crystals, with no correction. The quench is many orders of magnitude faster than any real melt's, and the glass has no hydrogen or pores, so a deposited film may be denser or lighter. This composition may crystallise or unmix when it is really melted. In tests r²SCAN-D3 lowered the potential's resting cells by 20 to 75 meV/atom, so the potential's structures are approximate.", "check_against_measurements": "None of these values has been checked against measurements.", "atoms_in_the_cell": {"Ga": 10, "Ge": 17, "Se": 43, "Si": 7}, "shows_crystalline_order": false, "formation_energy_ev_per_atom": -0.335, "r2scan_gap_ev": 0.718, "r2scan_gap_without_tail_states_ev": 1.881, "hse06_gap_ev": 1.078, "hse06_gap_without_tail_states_ev": 2.305, "relaxation": {"converged": true, "steps": 9, "energy_change_ev": -2.09, "largest_force_left_ev_per_angstrom": 0.062}, "structure_from_the_learned_potential": {"cubic_cell_side_angstrom": 12.858, "positions_angstrom": {"Ga": [[11.386, 6.938, 11.86], [3.813, 5.93, 5.597], [9.218, 7.15, 9.511], [4.914, 9.443, 4.108], [7.624, 0.422, 8.954], [7.0, 6.587, 3.753], [6.337, 8.034, 7.519], [3.201, 7.126, 9.563], [9.152, 4.805, 1.113], [3.034, 2.753, 7.293]], "Ge": [[0.19, 0.983, 7.427], [2.71, 10.815, 0.459], [0.456, 10.292, 6.457], [9.878, 9.601, 4.716], [10.794, 4.146, 10.118], [7.472, 6.344, 0.148], [11.447, 11.727, 7.776], [2.525, 9.141, 7.344], [4.726, 3.397, 10.777], [6.462, 5.348, 10.948], [7.625, 1.866, 3.344], [12.797, 8.774, 3.31], [7.673, 11.5, 5.897], [2.581, 1.589, 12.591], [9.971, 11.688, 11.089], [7.21, 2.968, 5.593], [2.378, 0.388, 4.728]], "Se": [[9.575, 3.322, 6.182], [5.587, 7.416, 9.805], [5.699, 5.085, 2.347], [4.84, 9.814, 6.564], [0.377, 8.133, 12.813], [6.21, 6.058, 6.028], [3.215, 7.607, 3.854], [2.605, 0.325, 7.293], [8.295, 4.879, 9.413], [11.919, 8.413, 5.749], [2.295, 6.668, 7.302], [6.656, 11.177, 9.538], [3.06, 3.611, 4.919], [6.926, 11.157, 0.169], [10.184, 12.016, 5.663], [11.598, 6.485, 9.438], [5.923, 1.738, 1.639], [0.736, 1.804, 10.919], [8.604, 8.631, 7.779], [3.669, 12.372, 11.441], [9.407, 6.156, 3.37], [1.098, 12.733, 1.091], [12.412, 11.121, 10.804], [4.201, 11.418, 2.653], [6.655, 0.83, 6.795], [10.495, 0.537, 12.791], [6.817, 1.625, 10.97], [1.192, 10.927, 4.288], [10.01, 0.599, 9.177], [0.708, 3.571, 7.715], [9.799, 2.687, 2.442], [9.132, 8.002, 11.842], [10.862, 9.997, 2.532], [4.043, 7.735, 0.19], [2.367, 9.345, 9.69], [7.943, 12.289, 3.391], [12.403, 4.992, 4.259], [12.842, 1.377, 4.901], [2.062, 5.089, 1.541], [6.969, 8.842, 3.119], [4.9, 3.636, 8.374], [11.233, 4.654, 12.671], [2.111, 5.395, 10.801]], "Si": [[6.161, 12.375, 1.936], [5.98, 12.36, 11.326], [2.054, 6.608, 12.709], [10.258, 4.162, 4.212], [3.867, 6.382, 2.011], [12.589, 0.129, 12.073], [0.758, 3.475, 5.399]]}}, "structure_relaxed_by_dft": {"cubic_cell_side_angstrom": 12.858, "positions_angstrom": {"Ga": [[11.358, 6.926, 11.77], [3.608, 5.881, 5.618], [9.306, 6.914, 9.354], [4.847, 9.317, 4.061], [7.641, 0.246, 8.935], [6.87, 6.509, 3.742], [6.381, 7.889, 7.415], [3.287, 7.278, 9.481], [8.993, 5.015, 1.062], [2.803, 2.604, 7.499]], "Ge": [[12.858, 0.577, 7.888], [2.458, 11.296, 0.726], [0.284, 10.157, 6.186], [9.949, 9.224, 4.53], [10.859, 3.937, 10.387], [7.334, 6.657, 0.059], [11.522, 11.191, 7.881], [2.56, 9.444, 7.258], [4.772, 3.29, 10.707], [6.521, 5.206, 10.961], [7.552, 1.78, 3.547], [12.771, 8.728, 2.882], [7.954, 11.229, 5.828], [3.004, 2.161, 12.731], [10.346, 11.986, 11.114], [7.055, 2.818, 5.854], [2.091, 0.37, 4.791]], "Se": [[9.518, 3.247, 6.22], [5.699, 7.317, 9.721], [5.588, 5.022, 2.311], [5.027, 9.809, 6.457], [0.315, 8.251, 12.597], [6.022, 5.929, 5.969], [3.089, 7.561, 3.839], [2.579, 0.191, 7.347], [8.389, 4.643, 9.491], [12.072, 8.106, 5.341], [2.261, 6.919, 7.286], [6.568, 11.05, 9.65], [2.889, 3.594, 4.937], [6.936, 11.155, 0.178], [10.451, 11.615, 5.65], [11.666, 6.286, 9.432], [5.875, 1.61, 1.801], [1.118, 2.459, 11.164], [8.699, 8.291, 7.502], [3.632, 12.609, 11.662], [9.286, 6.163, 3.48], [1.236, 0.549, 1.34], [0.06, 11.747, 10.932], [4.247, 11.467, 2.969], [6.697, 0.525, 6.72], [10.711, 1.142, 12.602], [6.811, 1.551, 10.915], [1.297, 10.919, 4.133], [9.964, 0.59, 9.002], [0.734, 3.875, 7.771], [9.524, 2.786, 2.443], [9.154, 7.96, 11.588], [10.685, 9.631, 2.192], [3.922, 7.875, 0.278], [2.651, 9.551, 9.633], [8.095, 12.212, 3.4], [12.302, 4.764, 4.128], [12.616, 1.333, 5.261], [1.979, 5.119, 1.428], [6.815, 8.723, 2.964], [4.751, 3.634, 8.313], [11.228, 4.775, 0.001], [2.279, 5.528, 10.717]], "Si": [[6.211, 12.232, 2.036], [5.898, 12.324, 11.378], [1.983, 6.719, 12.601], [10.096, 4.129, 4.265], [3.798, 6.36, 1.974], [0.015, 0.751, 12.192], [0.598, 3.428, 5.577]]}}, "run_times": ["a learned potential's quench at 0.5 K/ps in LAMMPS, 4 melts to a run, 4 runs (400 atoms): 4,765 to 6,520 s each on 4 vCPUs (AMD EPYC, Intel Xeon).", "a learned potential's quench of 6 small cells in LAMMPS (78 atoms): 257 s on 4 vCPUs (AMD EPYC).", "r²SCAN-D3 relaxation, 6 runs (77 to 78 atoms): 80 to 381 s each on 16 vCPUs (AMD EPYC, Intel Xeon).", "r²SCAN-D3 single point, 6 runs (77 to 78 atoms): 9 to 17 s each on 16 vCPUs (AMD EPYC, Intel Xeon).", "HSE06 single point, 6 runs (77 to 78 atoms): 25 to 30 s each on 16 vCPUs (AMD EPYC)."]}